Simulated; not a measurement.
{"formula": "Cs3USe4", "space_group": "P2/c", "property": "orbital make-up of the electronic states", "method": {"name": "r²SCAN+rVV10, with Löwdin's projections of the states", "program": "our DFT code", "known_error": "In our tests on 61 crystals, our DFT code and VASP agreed within 0.05 eV on a centre and 1 point on a share nine times in ten, but another choice of orbitals often changes a share by 10 to 60% of itself, and typically moves a centre by 0.1 eV, or by 0.3 for an early metal's d and 0.7 for a metal's p."}, "notes": ["Our DFT code projects the states on free atoms' orbitals, made orthogonal by Löwdin's method, and our own script averages over energy, so counts and shares are approximate.", "A shell's centre is the mean energy of the middle 80% of its filled states, over all its element's atoms, and its marks are the means around their 10% and 90% points. Its count includes its share of the bonds, so a formally empty shell has one too.", "Energies are from the valence-band top, and states are counted down to −12 eV, or −17 for Cs 5p, U 6d and Se 4p. A shell may have gaps between its marks, so its centre is a mean and needn't be a level. Weight in a distant band can pull a mark far out, and the centre too.", "In reality the 5f states of U are much changed by spin–orbit coupling and by correlation, which are left out, so their figures are only a rough guide.", "The shares of the highest filled and the lowest empty state are means over any states that are degenerate with them. Those within 0.3 eV can differ, since a flatter band nearby can outweigh that state.", "The rest of the states lies in shells that aren't named, such as most elements' outer s, or in no orbital, as between the atoms. Most metals' empty p shells aren't projected on, so their neighbours' counts and shares take in part of that weight.", "The empty d shell of Cs isn't projected on, so the other atoms' shares take in part of that weight.", "The d shell of U is wide enough to take in part of the neighbours' states, so its weight in the filled states can be too high.", "These states are calculated without spin–orbit coupling, which would split Cs 5p and Se 4p.", "The remaining notes are on the crystal's structure and ground state.", "A partly filled 5f shell has several states in r²SCAN, and a calculation can end in one that is up to 0.1 eV per atom above the lowest, with another gap and another ranking of the magnetic orders.", "The ground state's moments on uranium are the spins alone, without the orbital moments that spin–orbit coupling brings. The real moments on uranium, and their order, may be quite different, or they may vanish.", "r²SCAN puts the filled 5f levels of uranium too high and the empty ones too low, so the real gap may be much wider than r²SCAN's.", "With spin–orbit coupling a gap in r²SCAN+rVV10 is usually too narrow, so it needn't be nearer the real one than the gap without.", "r²SCAN+rVV10 can choose the wrong magnetic order, or give one to a crystal that really has none."], "caution": "The crystal's structure or ground state is in some doubt; see the notes after the results.", "structure": {"cell": {"a": 8.707, "b": 9.75, "c": 7.63, "beta": 108.41}, "sites": [["Cs", "2e", 0, 0.0979, 0.25], ["Cs", "2e", 0, 0.6051, 0.25], ["Cs", "2f", 0.5, 0.3953, 0.25], ["U", "2f", 0.5, 0.89, 0.25], ["Se", "4g", 0.2893, 0.3008, 0.5582], ["Se", "4g", 0.3264, 0.097, 0.007]], "relaxed_in": "r²SCAN+rVV10", "starting_structure": "a guess, made by putting other elements into another crystal's structure, and relaxing or resizing it with learned potentials"}, "values": {"filled_shells": {"Cs 5p": {"electrons_per_atom": 6.0, "centre_eV": -8.17, "lower_mark_eV": -8.9, "upper_mark_eV": -7.6}, "U 6d": {"electrons_per_atom": 2.6, "centre_eV": null, "lower_mark_eV": null, "upper_mark_eV": -1.2}, "U 5f": {"electrons_per_atom": 2.8, "centre_eV": -0.63, "lower_mark_eV": -1.4, "upper_mark_eV": 0.0}, "Se 4p": {"electrons_per_atom": 4.7, "centre_eV": -1.31, "lower_mark_eV": -2.5, "upper_mark_eV": -0.4}}, "shares_within_0.3_eV_of_the_valence_band_top_percent": {"U 5f": 51, "Se 4p": 46, "the rest": 2}, "shares_within_0.3_eV_of_the_conduction_band_bottom_percent": {"U 5f": 75, "Se 4p": 18, "U 6d": 2, "the rest": 5}, "shares_of_the_highest_filled_state_percent": {"U 5f": 49, "Se 4p": 49, "the rest": 2}, "shares_of_the_lowest_empty_state_percent": {"U 5f": 80, "Se 4p": 13, "U 6d": 4, "the rest": 4}}, "ground_state": {"method": "r²SCAN+rVV10", "program": "our DFT code", "energy_above_hull_meV_per_atom": 0, "magnetic_order": "antiferromagnetic"}, "notes_on_the_results": {"notes": ["Part of U 6d lies far down, among the s bands, which pull its lower mark down to −11.7 eV, and can pull its centre too, which comes out at −3.35 eV, so neither is given as a value.", "The highest energy at which Cs 5p holds most of the states is −7.49 eV, and the next band begins 4.55 eV above that.", "The remaining notes are on the crystal's structure and ground state.", "The ground state's band edges weren't searched for again with spin–orbit coupling, so its gap with that may be too wide."]}, "run_times": {"this_property": ["Our DFT code, r²SCAN+rVV10 single point with density of states (32 atoms, 36 k-points, 192-point k-mesh for the density of states, spin-polarised): 8.1 min on 16 vCPUs (Intel Xeon)."]}}